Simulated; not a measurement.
{"material": "I4₁md NbP(101) on F-43m VFeSb(110)", "family": "metals on semiconductors and insulators", "design": {"substrate": "VFeSb", "film": "NbP", "fit": 1}, "method": "One abrupt interface between two stoichiometric slabs in vacuum, at 0 K, with the film strained to the substrate. Each crystal was relaxed beforehand in r²SCAN+rVV10 in VASP. The learned potential PET-MAD ranked its faces and endings, and with D3 chose the arrangement, and but for a ferromagnet set the film's thinning and inner displacements and each slab's far face, which DFT holds as they are. r²SCAN+rVV10 in our DFT code (PAW, 480 eV, dipole correction) relaxed up to 6 Å on each side of the interface, and the same atoms of each slab alone, for up to three pairs of endings. The values are those of the pair with the highest work of separation less what its two cuts cost in the potential. Band edges are those of the unstrained bulk crystals in HSE06, plus any spin–orbit shift from r²SCAN in VASP, lined up by the atoms' potentials in each slab's middle, and followed to the interface along any field there.", "check_against_measurements": {"summary": "The barriers were compared with published measurements on 249 pairs, whatever face was measured and with a pair's two barriers related by its measured gap, and were 0.45 eV off for electrons and 0.53 for holes (root mean square), with the largest misses on wide gaps. Their differences between two substrates under one metal beat predicting none, though for electrons only narrowly without the gaps of over 5 eV, but those between two metals on one substrate didn't: they were 0.44 eV off against 0.38, though 70% of those measured at 0.2 eV or more had the right sign. The works were compared with those of 62 pairs, mostly from liquid drops on ceramics or glass and then raised by 28% (the median by which the solid metals' calculated surface energies exceed their liquids' measured surface tensions), and were 0.76 J/m² too high on average, most of all on nitrides, SiC and diamond, and their differences were worse than predicting none (1.04 against 0.54 J/m²). The dipole is unchecked. Where two metals' barriers were calculated to differ by 0.65 eV or more, the measured difference was typically a third of that, so a ranking of metals is the calculation's, and may not hold in real contacts. The 25 electron barriers that were calculated at 0.6 eV or less, with 1.5 eV or more for holes, were 0.5 eV too low on average. About a fifth of the library was added after this comparison: most of its magnets, ordered alloys and semimetals, every crystal of over 24 atoms, and those with Pr, Nd or a noble gas. Eleven electron barriers with those metals, seven of them Cr's, were then 0.77 eV off, or 0.43 without Cr on BN, which was 2.2 eV too low. Three more were stopped unfinished.", "properties": {"electron barrier": {"bar": "missed, with an error in a change of substrate of 0.63 eV, against a bar of 0.40 and 1.31 for predicting no change", "least_change_taken_as_resolved": "0.65 eV"}, "hole barrier": {"bar": "missed, with an error in a change of substrate of 0.80 eV, against a bar of 0.40 and 1.71 for predicting no change", "least_change_taken_as_resolved": "0.8 eV"}}, "failed": {"a barrier's change between two metals on one substrate": "an error of 0.44 eV, against a bar of 0.40 and 0.38 for predicting no change", "work of separation": "an error in a change of 1.04 J/m², against a bar of 0.45 and 0.54 for predicting no change"}}, "known_limit": "Against measurements of liquid metals on crystals with a gap, this method's works of separation did worse than predicting no change. They are those of ideal, clean faces, and can be many times the measured ones, above all on diamond, SiC and nitrides. Where a line on other endings gives only their values, their warnings weren't printed. Such an ending may have a field, charge in its bands, next to no gap or rearranged atoms, as about half of those in a test of junctions did. Our DFT code often warns that a k-mesh, which is shifted off Γ, lacks the crystal's symmetry. For 107 bulk crystals with that warning, the HSE06 gaps were within 0.1 eV of VASP's. Its effect on the slabs is untested.", "warnings": ["Nothing tests whether the two crystals would react, or whether this interface could be grown. Other faces, endings or oxygen contents can give very different values."], "caution": "Some of these results are doubtful; see the notes after them.", "substrate": {"formula": "VFeSb", "space_group": "F-43m", "lattice_lengths_A": [5.738, 5.738, 5.738], "face": "(110)", "cells_in_the_ending": 1, "outer_planes_before_relaxing": "VFeSb, VFeSb at 2.0 Å", "hse06_gap_eV": 1.44, "spin_orbit_coupling_included": true, "bare_ionisation_energy_eV": 4.93, "bare_electron_affinity_eV": 3.48}, "film": {"formula": "NbP", "space_group": "I4_1md", "lattice_lengths_A": [3.334, 3.334, 11.399], "face": "(101)", "cells_in_the_ending": 1, "outer_planes_before_relaxing": "P, Nb at 0.5 Å, Nb at 1.3 Å, P at 2.4 Å", "bare_work_function_eV": 4.46}, "fit": "5 cells of NbP(101) on 4 of VFeSb(110), with [15-1] along [1-1-1], in 93.1 Å² and 212 atoms; the film is strained by −2.6% and −3.4% in the plane and +2.5% along its normal", "values": {"electron_barrier_eV": 0.58, "hole_barrier_eV": 0.87, "work_of_separation_J_per_m2": 3.54, "shortest_distance_across_A": 2.17, "interface_dipole_eV": 0.4}, "standard_errors": {}, "definitions": {"electron_barrier_eV": "The substrate's conduction edge less the Fermi level.", "hole_barrier_eV": "The Fermi level less the substrate's valence edge.", "work_of_separation_J_per_m2": "The energy to part the interface into two relaxed slabs, with the film still strained.", "shortest_distance_across_A": "The shortest distance between an atom of the substrate and one of the film.", "interface_dipole_eV": "How far joining raises the film's levels against the substrate's, from where a common vacuum level puts them."}, "search": ["the learned potential PET-MAD, with D3's dispersion, relaxed 32 placings of 2 pairs of endings, and has a work of separation of 3.75 J/m² for this one", "VFeSb ends, before relaxing and in one cell of its face, in VFeSb, VFeSb at 2.0 Å", "NbP ends, before relaxing and in one cell of its face, in P, Nb at 0.5 Å, Nb at 1.3 Å, P at 2.4 Å"], "other_endings": ["in the same DFT with NbP ending in P, P at 0.8 Å, Nb at 1.3 Å, Nb at 2.1 Å, which ranks 0.59 J/m² behind: electron barrier 0.50 eV, hole barrier 0.95 eV, dipole +1.61 eV and work of separation 3.18 J/m²"], "bonding": "shortest distance across 2.17 Å (P–Fe, the film's atom first); contacts within 1.17 times their covalent radii and 0.7 Å of both atoms' shortest: P–Fe 5.4 per nm² at 2.17–2.34 Å, P–V 6.4 per nm² at 2.27–2.56 Å, Nb–Sb 8.6 per nm² at 2.77–3.34 Å, Nb–V 2.1 per nm² at 2.91 Å, Nb–Fe 1.1 per nm² at 2.92 Å", "structure": {"cell_A": [[8.115, 5.738, 0.0], [-8.115, 5.738, 0.0], [0.0, 0.0, 48.0]], "symbols": "V Fe Sb V Fe Sb V Fe Sb V Fe Sb V Fe Sb V Fe Sb V Fe Sb V Fe Sb V Fe Sb V Fe Sb V Fe Sb V Fe Sb V Fe Sb V Fe Sb V Fe Sb V Fe Sb V Fe Sb V Fe Sb V Fe Sb V Fe Sb V Fe Sb V Fe Sb V Fe Sb V Fe Sb V Fe Sb V Fe Sb V Fe Sb V Fe Sb V Fe Sb V Fe Sb V Fe Sb V Fe Sb V Fe Sb V Fe Sb V Fe Sb V Fe Sb V Fe Sb V Fe Sb V Fe Sb V Fe Sb V Fe Sb V Fe Sb V Fe Sb V Fe Sb P Nb Nb P P Nb Nb P P Nb Nb P P Nb Nb P P Nb Nb P P Nb Nb P P Nb Nb P P Nb Nb P P Nb Nb P P Nb Nb P P Nb Nb P P Nb Nb P P Nb Nb P P Nb Nb P P Nb Nb P P Nb Nb P P Nb Nb P P Nb Nb P P Nb Nb P P Nb Nb P", "substrate_atoms": 132, "positions_from_the_learned_potential_A": [[-4.06, 5.59, 7.19], [-2.03, 9.94, 7.19], [-4.06, 8.42, 6.77], [-2.03, 8.59, 8.89], [-4.06, 7.09, 8.97], [-2.03, 5.71, 9.1], [-4.06, 5.7, 11.09], [-2.03, 10.01, 11.1], [-4.06, 8.56, 10.99], [-2.03, 8.61, 13.07], [-4.06, 7.17, 13.07], [-2.03, 5.74, 13.07], [-4.06, 5.74, 15.1], [6.09, 4.3, 15.1], [4.06, 2.87, 15.1], [-2.03, 8.61, 17.13], [-4.06, 7.17, 17.13], [-2.03, 5.74, 17.13], [-4.06, 5.74, 19.15], [6.09, 4.3, 19.15], [4.06, 2.87, 19.15], [-2.03, 8.61, 21.18], [-4.06, 7.17, 21.18], [-2.03, 5.74, 21.18], [-4.05, 5.75, 23.23], [-2.03, 10.02, 23.18], [4.05, 2.87, 23.2], [-2.02, 8.55, 25.23], [-4.1, 7.14, 25.19], [-2.02, 5.72, 25.34], [-4.33, 5.78, 27.12], [-2.03, 9.98, 27.26], [-4.05, 8.56, 27.26], [-0.0, 11.33, 7.19], [2.03, 4.2, 7.19], [-0.0, 2.68, 6.77], [2.03, 2.85, 8.89], [-0.0, 1.35, 8.97], [-6.09, 5.71, 9.1], [0.0, 11.43, 11.09], [2.03, 4.27, 11.1], [-0.0, 2.83, 10.99], [2.03, 2.87, 13.07], [0.0, 1.43, 13.07], [-6.09, 5.74, 13.07], [0.0, 0.0, 15.1], [2.03, 4.3, 15.1], [0.0, 2.87, 15.1], [2.03, 2.87, 17.13], [0.0, 1.43, 17.13], [-6.09, 5.74, 17.13], [0.0, 0.0, 19.15], [2.03, 4.3, 19.15], [-0.0, 2.87, 19.15], [2.03, 2.87, 21.18], [0.0, 1.43, 21.18], [-6.09, 5.74, 21.18], [8.1, 5.74, 23.16], [2.03, 4.29, 23.19], [-0.01, 2.89, 23.2], [1.99, 2.88, 25.25], [-0.09, 1.49, 25.26], [-6.2, 5.76, 25.16], [7.96, 5.76, 27.18], [2.06, 4.33, 27.21], [-0.09, 2.97, 27.32], [-0.0, 5.59, 7.19], [2.03, 9.94, 7.19], [-0.0, 8.42, 6.77], [2.03, 8.59, 8.89], [-0.0, 7.09, 8.97], [2.03, 5.71, 9.1], [0.0, 5.7, 11.09], [2.03, 10.01, 11.1], [-0.0, 8.56, 10.99], [2.03, 8.61, 13.07], [0.0, 7.17, 13.07], [2.03, 5.74, 13.07], [0.0, 5.74, 15.1], [-6.09, 4.3, 15.1], [0.0, 8.61, 15.1], [2.03, 8.61, 17.13], [0.0, 7.17, 17.13], [2.03, 5.74, 17.13], [0.0, 5.74, 19.15], [-6.09, 4.3, 19.15], [-0.0, 8.61, 19.15], [2.03, 8.61, 21.18], [0.0, 7.17, 21.18], [2.03, 5.74, 21.18], [-0.01, 5.75, 23.23], [2.02, 10.03, 23.19], [0.0, 8.6, 23.21], [2.07, 8.62, 25.25], [0.05, 7.14, 25.2], [2.14, 5.76, 25.16], [0.31, 5.79, 27.15], [-6.11, 4.34, 27.21], [-0.0, 8.57, 27.27], [4.06, 5.59, 7.19], [-2.03, 4.2, 7.19], [4.06, 8.42, 6.77], [-2.03, 2.85, 8.89], [4.06, 7.09, 8.97], [6.08, 5.71, 9.1], [4.06, 5.7, 11.09], [-2.03, 4.27, 11.1], [4.06, 8.56, 10.99], [-2.03, 2.87, 13.07], [4.06, 7.17, 13.07], [6.09, 5.74, 13.07], [4.06, 5.74, 15.1], [-2.03, 4.3, 15.1], [-4.06, 2.87, 15.1], [-2.03, 2.87, 17.13], [4.06, 7.17, 17.13], [6.09, 5.74, 17.13], [4.06, 5.74, 19.15], [-2.03, 4.3, 19.15], [-4.06, 2.87, 19.15], [-2.03, 2.87, 21.18], [4.06, 7.17, 21.18], [6.09, 5.74, 21.18], [4.08, 5.75, 23.16], [-2.03, 4.32, 23.25], [-4.06, 2.89, 23.2], [-2.03, 2.89, 25.23], [4.14, 7.23, 25.25], [6.09, 5.7, 25.17], [4.21, 5.75, 27.18], [-2.03, 4.73, 27.64], [-3.97, 2.97, 27.32], [-3.67, 5.04, 41.23], [2.83, 7.1, 39.99], [-5.29, 4.55, 39.32], [-3.66, 2.74, 38.74], [-3.67, 5.84, 37.93], [2.83, 8.09, 36.82], [-5.29, 5.46, 36.04], [-3.67, 3.68, 35.44], [-3.67, 6.78, 34.67], [2.81, 9.02, 33.56], [-5.26, 6.4, 32.76], [-3.67, 4.6, 32.22], [2.78, 7.72, 31.42], [-5.27, 4.19, 30.29], [4.41, 7.31, 29.64], [-3.51, 5.59, 29.22], [-0.43, 5.04, 41.23], [6.08, 7.1, 39.99], [-2.04, 4.55, 39.32], [-0.42, 2.74, 38.74], [-0.42, 5.84, 37.93], [-2.04, 2.35, 36.82], [-2.04, 5.46, 36.04], [-0.42, 3.68, 35.44], [-0.42, 6.78, 34.67], [-2.04, 3.27, 33.58], [-2.04, 6.41, 32.77], [-0.41, 4.6, 32.22], [-2.04, 1.91, 31.44], [-2.04, 4.13, 30.44], [-0.37, 1.57, 29.64], [-0.59, 5.59, 29.22], [2.82, 5.04, 41.23], [1.21, 1.36, 39.99], [1.2, 4.55, 39.32], [2.83, 2.74, 38.74], [2.83, 5.84, 37.93], [1.2, 2.35, 36.82], [1.2, 5.46, 36.04], [2.83, 3.68, 35.44], [2.83, 6.78, 34.67], [1.22, 3.28, 33.56], [1.18, 6.4, 32.76], [2.82, 4.6, 32.13], [1.26, 1.99, 31.42], [1.19, 4.2, 30.29], [-5.22, 7.44, 29.54], [2.66, 5.64, 28.93], [-6.92, 5.04, 41.23], [-0.42, 7.1, 39.99], [-0.42, 10.29, 39.32], [1.2, 8.48, 38.74], [-6.91, 5.84, 37.93], [-0.42, 8.09, 36.82], [7.7, 5.46, 36.04], [1.2, 9.42, 35.44], [1.2, 1.04, 34.67], [-0.43, 9.03, 33.55], [-0.4, 0.64, 32.77], [1.21, 10.34, 32.14], [-0.48, 7.78, 31.36], [-0.45, 10.01, 30.21], [1.14, 7.44, 29.55], [-6.75, 5.63, 28.95], [6.06, 5.04, 41.23], [-3.66, 7.1, 39.99], [4.45, 4.55, 39.32], [-2.04, 8.48, 38.74], [6.07, 5.84, 37.93], [-3.67, 8.09, 36.82], [4.45, 5.46, 36.04], [-2.04, 9.42, 35.44], [6.07, 6.78, 34.67], [4.46, 3.29, 33.55], [4.43, 6.38, 32.77], [6.07, 4.62, 32.12], [-3.61, 7.78, 31.36], [4.47, 4.28, 30.21], [-2.04, 7.54, 29.37], [6.08, 5.74, 28.84]], "relaxed_positions_A": [[-4.06, 5.59, 7.19], [-2.03, 9.94, 7.19], [-4.06, 8.42, 6.77], [-2.03, 8.59, 8.89], [-4.06, 7.09, 8.97], [-2.03, 5.71, 9.1], [-4.06, 5.7, 11.09], [-2.03, 10.01, 11.1], [-4.06, 8.56, 10.99], [-2.03, 8.61, 13.07], [-4.06, 7.17, 13.07], [-2.03, 5.74, 13.07], [-4.06, 5.74, 15.1], [6.09, 4.3, 15.1], [4.06, 2.87, 15.1], [-2.03, 8.61, 17.13], [-4.06, 7.17, 17.13], [-2.03, 5.74, 17.13], [-4.06, 5.74, 19.15], [6.09, 4.3, 19.15], [4.06, 2.87, 19.15], [-2.03, 8.61, 21.18], [-4.06, 7.17, 21.18], [-2.03, 5.74, 21.18], [-4.05, 5.76, 23.23], [-2.03, 10.04, 23.19], [4.05, 2.88, 23.21], [-2.03, 8.59, 25.24], [-4.12, 7.18, 25.22], [-2.03, 5.77, 25.37], [-4.35, 5.78, 27.18], [-2.03, 10.04, 27.21], [-4.04, 8.56, 27.33], [-0.0, 11.33, 7.19], [2.03, 4.2, 7.19], [-0.0, 2.68, 6.77], [2.03, 2.85, 8.89], [-0.0, 1.35, 8.97], [-6.09, 5.71, 9.1], [0.0, 11.43, 11.09], [2.03, 4.27, 11.1], [-0.0, 2.83, 10.99], [2.03, 2.87, 13.07], [0.0, 1.43, 13.07], [-6.09, 5.74, 13.07], [0.0, 0.0, 15.1], [2.03, 4.3, 15.1], [0.0, 2.87, 15.1], [2.03, 2.87, 17.13], [0.0, 1.43, 17.13], [-6.09, 5.74, 17.13], [0.0, 0.0, 19.15], [2.03, 4.3, 19.15], [0.0, 2.87, 19.15], [2.03, 2.87, 21.18], [0.0, 1.43, 21.18], [-6.09, 5.74, 21.18], [8.1, 5.75, 23.16], [2.04, 4.31, 23.2], [-0.0, 2.9, 23.21], [2.01, 2.89, 25.26], [-0.07, 1.51, 25.25], [-6.19, 5.77, 25.17], [7.96, 5.75, 27.2], [2.08, 4.36, 27.23], [-0.04, 2.94, 27.34], [-0.0, 5.59, 7.19], [2.03, 9.94, 7.19], [-0.0, 8.42, 6.77], [2.03, 8.59, 8.89], [-0.0, 7.09, 8.97], [2.03, 5.71, 9.1], [0.0, 5.7, 11.09], [2.03, 10.01, 11.1], [-0.0, 8.56, 10.99], [2.03, 8.61, 13.07], [0.0, 7.17, 13.07], [2.03, 5.74, 13.07], [0.0, 5.74, 15.1], [-6.09, 4.3, 15.1], [0.0, 8.61, 15.1], [2.03, 8.61, 17.13], [0.0, 7.17, 17.13], [2.03, 5.74, 17.13], [0.0, 5.74, 19.15], [-6.09, 4.3, 19.15], [0.0, 8.61, 19.15], [2.03, 8.61, 21.18], [0.0, 7.17, 21.18], [2.03, 5.74, 21.18], [-0.01, 5.76, 23.24], [2.02, 10.05, 23.2], [0.0, 8.61, 23.21], [2.05, 8.63, 25.26], [0.05, 7.18, 25.22], [2.13, 5.77, 25.17], [0.28, 5.78, 27.18], [-6.14, 4.36, 27.23], [-0.02, 8.56, 27.32], [4.06, 5.59, 7.19], [-2.03, 4.2, 7.19], [4.06, 8.42, 6.77], [-2.03, 2.85, 8.89], [4.06, 7.09, 8.97], [6.08, 5.71, 9.1], [4.06, 5.7, 11.09], [-2.03, 4.27, 11.1], [4.06, 8.56, 10.99], [-2.03, 2.87, 13.07], [4.06, 7.17, 13.07], [6.09, 5.74, 13.07], [4.06, 5.74, 15.1], [-2.03, 4.3, 15.1], [-4.06, 2.87, 15.1], [-2.03, 2.87, 17.13], [4.06, 7.17, 17.13], [6.09, 5.74, 17.13], [4.06, 5.74, 19.15], [-2.03, 4.3, 19.15], [-4.06, 2.87, 19.15], [-2.03, 2.87, 21.18], [4.06, 7.17, 21.18], [6.09, 5.74, 21.18], [4.07, 5.75, 23.16], [-2.03, 4.35, 23.28], [-4.06, 2.9, 23.2], [-2.03, 2.94, 25.28], [4.12, 7.25, 25.25], [6.08, 5.76, 25.15], [4.21, 5.75, 27.2], [-2.03, 4.67, 27.66], [-4.02, 2.94, 27.34], [-3.66, 5.0, 41.33], [2.84, 7.07, 40.09], [-5.28, 4.52, 39.42], [-3.65, 2.71, 38.84], [-3.66, 5.81, 38.03], [2.84, 8.06, 36.92], [-5.28, 5.43, 36.14], [-3.66, 3.65, 35.54], [-3.65, 6.74, 34.77], [2.82, 8.98, 33.66], [-5.26, 6.36, 32.85], [-3.66, 4.56, 32.31], [2.81, 7.67, 31.49], [-5.28, 4.17, 30.4], [4.41, 7.24, 29.69], [-3.51, 5.51, 29.28], [-0.42, 5.0, 41.33], [6.09, 7.07, 40.09], [-2.03, 4.52, 39.42], [-0.41, 2.71, 38.84], [-0.41, 5.81, 38.03], [-2.03, 2.32, 36.92], [-2.03, 5.43, 36.14], [-0.41, 3.65, 35.54], [-0.41, 6.74, 34.77], [-2.03, 3.23, 33.66], [-2.03, 6.36, 32.88], [-0.4, 4.56, 32.31], [-2.03, 1.87, 31.5], [-2.03, 4.1, 30.52], [-0.36, 1.5, 29.69], [-0.56, 5.51, 29.28], [2.83, 5.0, 41.33], [1.22, 1.33, 40.09], [1.22, 4.52, 39.42], [2.84, 2.71, 38.84], [2.84, 5.81, 38.03], [1.22, 2.32, 36.92], [1.22, 5.43, 36.14], [2.84, 3.65, 35.54], [2.84, 6.74, 34.77], [1.23, 3.24, 33.66], [1.2, 6.36, 32.85], [2.84, 4.57, 32.24], [1.24, 1.94, 31.49], [1.22, 4.17, 30.4], [-5.2, 7.36, 29.62], [2.67, 5.58, 28.99], [-6.91, 5.0, 41.33], [-0.41, 7.07, 40.09], [-0.41, 10.26, 39.42], [1.22, 8.45, 38.84], [-6.9, 5.81, 38.03], [-0.41, 8.06, 36.92], [7.71, 5.43, 36.14], [1.21, 9.39, 35.54], [1.21, 1.01, 34.77], [-0.42, 8.99, 33.64], [-0.4, 0.6, 32.87], [1.22, 10.31, 32.24], [-0.45, 7.72, 31.44], [-0.41, 9.97, 30.33], [1.14, 7.36, 29.62], [-6.73, 5.58, 28.99], [6.08, 5.0, 41.33], [-3.65, 7.07, 40.09], [4.46, 4.52, 39.42], [-2.03, 8.45, 38.84], [6.08, 5.81, 38.03], [-3.65, 8.06, 36.92], [4.46, 5.43, 36.14], [-2.03, 9.39, 35.54], [6.08, 6.74, 34.77], [4.47, 3.25, 33.64], [4.45, 6.34, 32.87], [6.08, 4.57, 32.22], [-3.61, 7.72, 31.44], [4.46, 4.23, 30.33], [-2.03, 7.46, 29.47], [6.08, 5.62, 28.93]], "largest_force_eV_per_A": 0.051}, "notes_on_the_results": {"warnings": ["The slab of VFeSb carries a field, by which its levels are put 0.25 eV lower at the interface than in its middle. The values are less sure for that.", "Alone, the slab of VFeSb has states deep in its gap, as a face that isn't fully reconstructed does. Its bare levels, the dipole and the work may therefore be far from a real surface's."]}, "run_times": ["structure search with the learned potential PET-MAD and D3 (212 atoms): 326 s on 16 vCPUs (AMD EPYC).", "r²SCAN+rVV10 potentials and edges of a bulk crystal in our DFT code (3 atoms): 7 s on 16 vCPUs (Intel Xeon).", "HSE06 band edges of a bulk crystal in our DFT code (3 atoms): 13 s on 16 vCPUs (AMD EPYC).", "r²SCAN+rVV10 relaxation of a slab in our DFT code, 5 runs (80 to 212 atoms): 37 to 806 s each on 16 vCPUs (AMD EPYC).", "r²SCAN+rVV10 single point of a slab in our DFT code, 2 runs (212 atoms): 457 to 459 s each on 60 vCPUs (AMD EPYC).", "r²SCAN+rVV10 single point of a slab in our DFT code, 3 runs (80 to 132 atoms): 27 to 170 s each on 16 vCPUs (AMD EPYC, Intel Xeon)."]}